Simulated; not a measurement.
{"formula": "InHfF5", "space_group": "P2_1/c", "property": "elastic stiffness", "method": {"name": "r²SCAN, from the stresses under small strains with the atoms relaxed, at 0 K", "program": "dft", "known_error": "In our tests of r²SCAN on semiconductors and insulators without moments, the bulk modulus was typically 6% from the measured one (167 crystals), and the shear modulus 4%, mostly too high (57)."}, "notes": ["The values leave out spin–orbit coupling.", "The remaining notes are on the crystal's structure and ground state.", "The gap of a halide in r²SCAN is typically 25 to 35% too narrow, by our tests."], "caution": "Some of these results are doubtful; see the notes after them.", "values": {"bulk_modulus_GPa": null, "shear_modulus_GPa": null, "young_modulus_GPa": null, "poisson_ratio": null, "elastically_stable": null, "elastic_constants_GPa": null, "density_g_per_cm3": 6.16}, "structure": {"cell": {"a": 7.434, "b": 7.894, "c": 7.834, "beta": 114.32}, "sites": [["In", "4e", 0.0187, 0.0992, 0.2963], ["Hf", "4e", 0.4856, 0.6635, 0.6608], ["F", "4e", 0.1942, 0.7077, 0.5872], ["F", "4e", 0.2308, 0.2218, 0.6763], ["F", "4e", 0.3271, 0.0128, 0.9391], ["F", "4e", 0.4705, 0.7124, 0.9249], ["F", "4e", 0.4801, 0.5626, 0.2023]], "relaxed_in": "r²SCAN", "starting_structure": "a guess, made by putting other elements into another crystal's structure, and relaxing or resizing it with learned potentials"}, "ground_state": {"method": "r²SCAN", "program": "dft", "energy_above_hull_meV_per_atom": 7, "magnetic_order": "none"}, "notes_on_the_results": {"notes": ["A strain of about 1% moves atoms by up to 0.18 Å, too far for the stresses to be taken as linear in it, so there are no reliable elastic constants. The crystal is very soft along that motion, or unstable. Atoms of the site F1, counting that element's sites in the structure's order, move furthest, one of them roughly along [102], under the strain ε₅ = +1.5%, ε₆ = −1.5% (x along a and y in the plane of a and b).", "A linear fit to the stresses all the same gives, in GPa, C₁₁ = 36.8, C₁₂ = 18.8, C₁₃ = 34.9, C₂₂ = 90.9, C₂₃ = 22.3, C₃₃ = 92.0, C₄₄ = 47.6, C₅₅ = 22.4, C₆₆ = 9.0, C₁₅ = −1.3, C₂₅ = −17.6, C₃₅ = −29.5, C₄₆ = −23.7 (atoms relaxed under strains of about 1%, x along a and y in the plane of a and b). By those the crystal would be mechanically unstable, but such a fit can't show that it is. These numbers may be far off, and don't count as results."]}, "run_times": {"this_property": ["r²SCAN relaxation in a fixed cell for the elastic constants, 8 runs (28 atoms, 48 k-points): from 32 s to 1.9 min (both of those: 7 steps) on 16 vCPUs, summing to 9.3 min."]}}